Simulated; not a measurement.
{"reaction": "MoOCl4 + Si2H6 → MoO(SiH3)Cl3 + SiH3Cl", "what": "Silylation in the gas: Cl on Mo changes places with SiH3 on the Si of Si2H6.", "about": "One reaction of two uncharged molecules in the gas. The first is a precursor for atomic layer or chemical vapour deposition, a fragment of one or the product of its earlier exchanges, and the other a co-reactant, etchant, by-product or radical that it may meet. Such reactions run where doses overlap, and are only analogues of those on a surface. The reaction was listed by rule, so the same pair may react faster in another way, and its molecules may never have been made. Each is taken as a monomer, though some, such as BH3 and many of Al's, dimerise. Formulas show which atoms are joined, and no multiple bonds.", "method": {"program": "PySCF 2.15.1, in Gaussian basis sets with density fitting. Elements beyond Kr have scalar-relativistic core potentials, and lighter ones no relativity.", "search": "The learned potential OrbMol-v2 searched each molecule's shapes, conformers and spins. It sought the path from random guesses with the bonds half made, and by drawing the free molecules together, and followed each saddle down on both sides. Isomers of one complex are taken to interconvert freely.", "structures": "The lowest few forms of each molecule and the lowest path's saddles were relaxed in ωB97X-D3(BJ), in def2-TZVP with def2-SVP on C and H. So were that path's intermediates, and the reactants' complex and the deepest one where the potential binds them by over 34 kJ/mol, in one whole spin. That functional also gave the harmonic vibrations (by finite differences), the dipoles, the Mayer bond orders and the Hirshfeld charges, whose free atoms are spherical, spin-restricted Hartree–Fock ones.", "energies": "Single points on those structures in def2-TZVPD, with no counterpoise correction. ωB97M-V is the main method, and each molecule has the spin that is lowest in it. Open shells are unrestricted, and so is a singlet saddle, pair's complex or molecule with a partly filled d shell, where ωB97X-D3(BJ) finds that lower. Those states were tested for stability only in that functional, from which the others start. The d⁰ molecules of Cr, Ru and Os were tested too, unless a doubt says otherwise, but are taken as open shells only where all four functionals prefer that by 8 kJ/mol or more, since exact exchange favours it. Other singlet molecules are restricted and untested. r²SCAN has no exact exchange, and usually puts barriers too low. Spin–orbit coupling is left out, but for the levels of free O, OH and halogen atoms, which are from separate first-order PBE0 runs in our DFT code.", "CCSD(T)": "On restricted Hartree–Fock orbitals with a frozen core, in def2-TZVPP, plus MP2's change on going to def2-QZVPP. It isn't extrapolated to a complete basis. Transition metals' outer s and p shells, and the d shells of Ga to Br and In to I, are correlated in these valence bases with no counterpoise correction, which overbinds their saddles and complexes (by up to 26 kJ/mol, or 39%, in a few tests in MP2).", "thermal_terms": "Ideal gases at 1 bar, of rigid rotors with unscaled harmonic vibrations, each in one conformer. The entropy of modes under about 100 cm⁻¹ is damped by Grimme's formula. All the methods share these terms."}, "known_errors": ["Against measurements on small molecules, ωB97M-V missed three of our five marks. Its reaction enthalpies are off by 7 kJ/mol on average (8%) in 27 cases with no transition metal, which passed, and by 20 (24%) in 14 with one, which missed. Its 16 rates of abstraction are off threefold on average, which passed. Its 12 other rates are off twentyfold, and their changes between like cases by 106%, which missed. The worst are its only two of transition metals: Ti(NMe2)4 with NH3 is ten million times too slow, for no known reason, and Fe(CO)4 with H2, which changes spin, 20,000 times too fast. Its 20 activation energies are off by 7 kJ/mol (42%), which missed. In that order CCSD(T), which lacks that Ti case, is off by 6%, 16%, elevenfold, eightfold and 21%. Four more cases have no calculated rate. Nearly all the rates are of silanes and germanes, and none is of Mo, W, Ru, Rh or Ir, nor of an exchange between centres, a silylation, an addition to an oxo or a transfer of O.", "In 47 random cases with a rate, most of them small, a separate search from other random starts gave one over ten times higher in 1 (2%), by 300,000 times, and over ten times lower in 2.", "DFT refines only the potential's lowest saddle for a stage, unless that fails. "], "molecules": {"MoOCl4": {"spin": "singlet", "reacting_bonds": ["Mo–Cl 2.27 Å, order 1.09"], "charges_e": ["Mo +0.82"], "dipole_D": 0.01, "symmetry_number": 4}, "Si2H6": {"spin": "singlet", "reacting_bonds": ["Si–Si 2.33 Å, order 0.95"], "charges_e": ["Si +0.20"], "dipole_D": 0.0, "symmetry_number": 6}, "MoO(SiH3)Cl3": {"spin": "singlet", "reacting_bonds": ["Mo–Si 2.56 Å, order 0.85"], "charges_e": ["Mo +0.70"], "dipole_D": 1.04, "symmetry_number": 1}, "SiH3Cl": {"spin": "singlet", "reacting_bonds": ["Si–Cl 2.05 Å, order 1.13"], "charges_e": ["Si +0.34"], "dipole_D": 1.34, "symmetry_number": 3}}, "reaction_enthalpy_at_298_K_kJ_mol": {"ωB97M-V": -81.1, "PW6B95-D3(BJ)": -61.5, "PBE0-D3(BJ)": -54.8, "r²SCAN-D4": -34.5, "CCSD(T)": -66.6, "range": "46.6 kJ/mol, 78% of their mean size", "signs": "agree"}, "of_which_zero_point_kJ_mol": 4.3, "reaction_entropy_at_298_K_J_mol_K": 11.3, "ωB97M-V_reaction_free_energy_at_1_bar_kJ_mol": {"100 °C": -85.1, "200 °C": -85.8, "300 °C": -86.4, "400 °C": -86.8}, "paths": [{"whole_spin": "singlet", "tries": 240, "path": "The lowest found, which DFT didn't confirm whole, so it has no rate. A lower one may exist.", "stages": [{"no_saddle_in_DFT": "The potential has one between the reactants' complex and the products' complex. DFT converged no saddle from it.", "electronic_energy_of_the_potentials_saddle_over_the_free_reactants_kJ_mol": {"ωB97M-V": 159.7, "PW6B95-D3(BJ)": 138.9, "PBE0-D3(BJ)": 143.8, "r²SCAN-D4": 145.3, "range": "20.8 kJ/mol, 14% of their mean size", "signs": "agree"}}]}], "run_times": ["search over shapes, conformers and spins, with the learned potential OrbMol-v2, 4 runs (5 to 9 atoms): 12 to 31 s each on 4 vCPUs (AMD EPYC, Intel Xeon).", "ωB97X-D3(BJ) relaxations and vibrations, and single points in four functionals, in PySCF, 2 runs (6 to 9 atoms): 326 to 847 s each on 8 vCPUs (AMD EPYC).", "ωB97X-D3(BJ) relaxations and vibrations, and single points in four functionals, in PySCF, 2 runs (5 to 8 atoms): 37 to 60 s each on 4 vCPUs (AMD EPYC).", "search for a reaction's path, with the learned potential OrbMol-v2, 2 runs (14 atoms): 442 to 967 s each on 16 vCPUs (AMD EPYC).", "ωB97X-D3(BJ) saddle search and vibrations, and single points in four functionals, in PySCF (14 atoms): 2,650 s on 16 vCPUs (AMD EPYC).", "CCSD(T) in a triple-zeta basis, and MP2 in that and a quadruple-zeta one, in PySCF (6 atoms): 504 s on 8 vCPUs (AMD EPYC).", "CCSD(T) in a triple-zeta basis, and MP2 in that and a quadruple-zeta one, in PySCF, 2 runs (5 to 8 atoms): 24 to 59 s each on 4 vCPUs (AMD EPYC).", "CCSD(T) in a triple-zeta basis, and MP2 in that and a quadruple-zeta one, in PySCF (9 atoms): 1,602 s on 16 vCPUs (AMD EPYC)."]}